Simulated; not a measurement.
{"formula": "TaNb15", "space_group": "Cmmm", "property": "orbital make-up of the electronic states", "method": {"name": "r²SCAN, with Löwdin's projections of the states", "program": "our DFT code", "known_error": "In our tests on 61 crystals, our DFT code and VASP agreed within 0.05 eV on a centre and 1 point on a share nine times in ten, but another choice of orbitals often changes a share by 10 to 60% of itself, and typically moves a centre by 0.1 eV, or by 0.3 for an early metal's d and 0.7 for a metal's p."}, "notes": ["Our DFT code projects the states on free atoms' orbitals, made orthogonal by Löwdin's method, and our own script averages over energy, so counts and shares are approximate.", "A shell's centre is the mean energy of the middle 80% of its filled states, over all its element's atoms, and its marks are the means around their 10% and 90% points. Its count includes its share of the bonds, so a formally empty shell has one too.", "Energies are from the Fermi level, and states are counted down to −17 eV. A shell may have gaps between its marks, so its centre is a mean and needn't be a level. Weight in a distant band can pull a mark far out, and the centre too.", "Densities of states are of both spins, and are converged to about 5%, except beside narrow peaks and in dips. Those at the Fermi level are averaged over about 0.1 eV, so beside a steep edge they take in its tail.", "The rest of the states lies in shells that aren't named, such as most elements' outer s, or in no orbital, as between the atoms. Most metals' empty p shells aren't projected on, so their neighbours' counts and shares take in part of that weight.", "These states are calculated without spin–orbit coupling, which would split Ta 5d."], "structure": {"cell": {"a": 6.61, "b": 9.327, "c": 9.354}, "sites": [["Ta", "2a", 0, 0, 0], ["Nb", "2b", 0.5, 0, 0], ["Nb", "2c", 0.5, 0, 0.5], ["Nb", "2d", 0, 0, 0.5], ["Nb", "4e", 0.25, 0.25, 0], ["Nb", "4f", 0.25, 0.25, 0.5], ["Nb", "8n", 0, 0.2483, 0.2481], ["Nb", "8o", 0.2514, 0, 0.2512]], "relaxed_in": "r²SCAN", "starting_structure": "a guess, made by putting other elements into another crystal's structure, and relaxing or resizing it with learned potentials"}, "values": {"filled_shells": {"Ta 5d": {"electrons_per_atom": 3.9, "centre_eV": -1.67, "lower_mark_eV": -3.3, "upper_mark_eV": -0.3}, "Nb 4d": {"electrons_per_atom": 4.2, "centre_eV": -1.64, "lower_mark_eV": -3.3, "upper_mark_eV": -0.3}}, "states_at_the_fermi_level_per_eV_per_atom": 1.37, "mean_states_per_eV_per_atom_in_ranges_from_the_fermi_level": {"−1.5 to 0 eV": 1.53, "−0.3 to 0 eV": 1.79, "0 to 0.3 eV": 1.16, "0 to 1.5 eV": 0.64}, "shares_at_the_fermi_level_percent": {"Nb 4d": 80, "Ta 5d": 5, "the rest": 15}, "states_at_the_fermi_level_per_eV_per_atom_of_its_element": {"Ta 5d": 1.18, "Nb 4d": 1.17}}, "ground_state": {"method": "r²SCAN", "program": "our DFT code", "energy_above_hull_meV_per_atom": 1, "magnetic_order": "none"}, "notes_on_the_results": {"notes": ["Within 1.5 eV of the Fermi level the density of states, per eV and atom and averaged over about 0.1 eV, is highest (2.18) at −1.45 eV. It stays above half of that from −1.73 to +0.23 eV, which reaches beyond those 1.5 eV. Within 1.5 eV of the Fermi level it is lowest (0.38) at +1.00 eV."]}, "run_times": {"this_property": ["Our DFT code, r²SCAN single point with density of states (16 atoms, 196 k-points, 1,008-point k-mesh for the density of states): 46 s on 16 vCPUs (AMD EPYC)."]}}